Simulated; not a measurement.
{"formula": "Fr2NaRhF6", "space_group": "Fm-3m", "property": "electric field gradients and quadrupole couplings", "method": {"name": "r²SCAN", "program": "dft", "known_error": "In our tests on 74 crystals, 83 quadrupole couplings of various elements lay typically 10% from the measured ones, and within 25% four times in five, though small ones can be far off."}, "notes": ["The gradients are for atoms at rest. Vzz is the tensor's principal value of largest size.", "The values leave out spin–orbit coupling.", "The remaining notes are on the crystal's structure and ground state.", "Nearly all the compounds of Fr from which the hull is built are copies of like elements' compounds, so a missing competing phase is likelier than usual.", "In our tests on compounds of Rh, Ir, Pd, Pt or Au with oxygen or a halogen, the gap in r²SCAN was typically 30 to 50% narrower than HSE06's, which may itself be too wide.", "With spin–orbit coupling a gap in r²SCAN is usually too narrow, so it needn't be nearer the real one than the gap without."], "structure": {"cell": {"a": 8.871}, "sites": [["Fr", "8c", 0.25, 0.25, 0.25], ["Na", "4a", 0, 0, 0], ["Rh", "4b", 0.5, 0.5, 0.5], ["F", "24e", 0.2738, 0, 0]], "relaxed_in": "r²SCAN", "starting_structure": "a guess, made by putting other elements into another crystal's structure, with its cell estimated from like compounds, by learned potentials and a fit to DFT's volumes"}, "values": {"sites": {"Fr": {"Vzz_1e21_V_per_m2": 0.0}, "Na": {"Vzz_1e21_V_per_m2": 0.0}, "Rh": {"Vzz_1e21_V_per_m2": 0.0}, "F": {"Vzz_1e21_V_per_m2": 15.3, "asymmetry": 0.0, "Vzz_axis": "along ⟨100⟩ (towards a neighbouring Rh)"}}}, "ground_state": {"method": "r²SCAN", "program": "dft", "energy_above_hull_meV_per_atom": 0, "magnetic_order": "none"}, "notes_on_the_results": {"notes": ["Among the atoms of F, Vzz lies along 3 different directions.", "By Löwdin's projections, F's p orbital along the axis of Vzz holds 1.75 electrons, and the two across it 1.97 each on average. These counts move charge from anions to cations, so they compare only between sites with like neighbours, and to about 0.03 electron. In our tests such counts followed large changes of a gradient, but not always those of about 10%."]}, "run_times": {"this_property": ["r²SCAN single point with electric field gradients (10 atoms, 6×6×6 k-mesh): 10 s on 4 vCPUs (Intel Xeon).", "r²SCAN single point (10 atoms, 6×6×6 k-mesh): 12 s on 4 vCPUs (Intel Xeon).", "Together these used 88 vCPU-seconds."]}}